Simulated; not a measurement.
{"material": "P2₁/m NbSe₃(001) on F-43m SiGe(110)", "family": "metals on semiconductors and insulators", "design": {"substrate": "SiGe", "film": "NbSe3", "fit": 1}, "method": "One abrupt interface between two stoichiometric slabs in vacuum, at 0 K, with the film strained to the substrate. Indices are on the axes of each space group's standard setting. Each crystal was relaxed beforehand in r²SCAN+rVV10 in VASP. The learned potential PET-MAD ranked its faces and endings, and with D3 chose the arrangement, and but for magnetic metals and some other magnets set the film's thinning and inner displacements and each slab's far face, which DFT holds as they are. r²SCAN+rVV10 in our DFT code (PAW, 480 eV, dipole correction) relaxed up to 6 Å on each side of the interface, and the same atoms of each slab alone, for up to three pairs of endings. The values are those of the pair with the highest work of separation less the cost of its two cuts, which is the potential's less what the bare slabs gain in DFT. Band edges are those of the unstrained bulk crystals in HSE06, plus any spin–orbit shift from r²SCAN in VASP, lined up by the atoms' potentials in each slab's middle, and followed to the interface along any field there.", "check_against_measurements": {"summary": "The barriers were compared with published measurements on 249 pairs, whatever face was measured and with a pair's two barriers related by its measured gap, and were 0.45 eV off for electrons and 0.53 for holes (root mean square), with the largest misses on wide gaps. Their differences between two substrates under one metal beat predicting none, though for electrons only narrowly without the gaps of over 5 eV, but those between two metals on one substrate didn't: they were 0.44 eV off against 0.38, though 70% of those measured at 0.2 eV or more had the right sign. The works were compared with those of 62 pairs, mostly from liquid drops on ceramics or glass and then raised by 28% (the median by which the solid metals' calculated surface energies exceed their liquids' measured surface tensions), and were 0.76 J/m² too high on average, most of all on nitrides, SiC and diamond, and their differences were worse than predicting none (1.04 against 0.54 J/m²). The dipole is unchecked. Where two metals' barriers were calculated to differ by 0.65 eV or more, the measured difference was typically a third of that, so a ranking of metals is the calculation's, and may not hold in real contacts. The 25 electron barriers that were calculated at 0.6 eV or less, with 1.5 eV or more for holes, were 0.5 eV too low on average. About a fifth of the library was added after this comparison: most of its magnets, ordered alloys and semimetals, every crystal of over 24 atoms, and those with Pr, Nd or a noble gas. Eleven electron barriers with those metals, seven of them Cr's, were then 0.77 eV off, or 0.43 without Cr on BN, which was 2.2 eV too low. Three more were stopped unfinished.", "properties": {"electron barrier": {"bar": "missed, with an error in a change of substrate of 0.63 eV, against a bar of 0.40 and 1.31 for predicting no change", "least_change_taken_as_resolved": "0.65 eV"}, "hole barrier": {"bar": "missed, with an error in a change of substrate of 0.80 eV, against a bar of 0.40 and 1.71 for predicting no change", "least_change_taken_as_resolved": "0.8 eV"}}, "failed": {"a barrier's change between two metals on one substrate": "an error of 0.44 eV, against a bar of 0.40 and 0.38 for predicting no change", "work of separation": "an error in a change of 1.04 J/m², against a bar of 0.45 and 0.54 for predicting no change"}}, "known_limit": "Against measurements of liquid metals on crystals with a gap, this method's works of separation did worse than predicting no change. They are those of ideal, clean faces, and can be many times the measured ones, above all on diamond, SiC and nitrides. Our DFT code often warns that a k-mesh, which is shifted off Γ, lacks the crystal's symmetry. For 107 bulk crystals with that warning, the HSE06 gaps were within 0.1 eV of VASP's. Its effect on the slabs is untested.", "warnings": ["Nothing tests how far the two crystals would react in time, or whether this interface could be grown. Other faces, endings or oxygen contents can give very different values."], "caution": "Some of these results are doubtful; see the notes after them.", "substrate": {"formula": "SiGe", "space_group": "F-43m", "lattice_lengths_A": [5.53, 5.53, 5.53], "face": "(110)", "cells_in_the_ending": 1, "outer_planes_before_relaxing": "SiGe, SiGe at 2.0 Å", "on_the_relaxed_bare_face": "each element's outermost atom lies at a depth of 0.0 Å for Ge and 0.8 Å for Si", "hse06_gap_eV": 1.01, "r2scan_rvv10_gap_without_spin_orbit_coupling_eV": 0.72, "spin_orbit_coupling_included": true, "bare_ionisation_energy_eV": 5.17, "bare_electron_affinity_eV": 4.16}, "film": {"formula": "NbSe3", "space_group": "P2_1/m", "lattice_lengths_A": [10.082, 3.496, 15.575], "face": "(001)", "cells_in_the_ending": 1, "outer_planes_before_relaxing": "Se₃, Nb at 0.8 Å, Nb at 2.0 Å, Se₃ at 2.6 Å", "on_the_relaxed_bare_face": "each element's outermost atom lies at a depth of 0.0 Å for Se and 1.7 Å for Nb", "note": "The lattice lengths are the unstrained crystal's, and the bare levels the strained film's.", "bare_work_function_eV": 4.8}, "fit": "2 cells of NbSe₃(001) on 3 of SiGe(110), with [010] along [1-1-2], in 64.9 Å² and 126 atoms; the film is strained by −3.1% and −5.0% in the plane and +3.5% along its normal", "values": {"electron_barrier_eV": 0.39, "hole_barrier_eV": 0.62, "work_of_separation_J_per_m2": 1.21, "shortest_distance_across_A": 2.32, "interface_dipole_eV": 0.25}, "standard_errors": {}, "definitions": {"electron_barrier_eV": "The substrate's conduction edge less the Fermi level.", "hole_barrier_eV": "The Fermi level less the substrate's valence edge.", "work_of_separation_J_per_m2": "The energy to part the interface into two relaxed slabs, with the film still strained.", "shortest_distance_across_A": "The shortest distance between an atom of the substrate and one of the film.", "interface_dipole_eV": "How far joining raises the film's levels against the substrate's, from where a common vacuum level puts them."}, "search": ["the learned potential PET-MAD, with D3's dispersion, relaxed 64 placings of 2 pairs of endings, and has a work of separation of 1.22 J/m² for this one", "SiGe ends, before relaxing and in one cell of its face, in SiGe, SiGe at 2.0 Å", "NbSe₃ ends, before relaxing and in one cell of its face, in Se₃, Nb at 0.8 Å, Nb at 2.0 Å, Se₃ at 2.6 Å", "the far face of SiGe, away from the interface, is capped with hydrogen, which the count of atoms includes"], "other_endings": ["in the same DFT with NbSe₃ ending in Se, Se₂ at 0.5 Å, Nb at 1.0 Å, Nb at 2.3 Å, which ranks 0.29 J/m² behind: electron barrier 0.12 eV, hole barrier 0.89 eV, dipole +1.06 eV and work of separation 0.93 J/m², with a bare work function of 5.34 eV for NbSe₃ and Se–Si nearest across (its joined cell's furthest atom, of Se, moved 1.01 Å; less sure, for charge in r²SCAN's own bands and states deep in a bare slab's gap)"], "bonding": "shortest distance across 2.32 Å (Se–Si, the film's atom first); contacts within 1.17 times their covalent radii and 0.7 Å of both atoms' shortest: Se–Si 4.6 per nm² at 2.32–2.34 Å, Se–Ge 4.6 per nm² at 2.43–2.49 Å", "structure": {"cell_A": [[3.911, 5.53, 0.0], [-7.821, 5.53, 0.0], [0.0, 0.0, 51.84]], "symbols": "Ge Si Ge Si Ge Si Ge Si Ge Si Ge Si Ge Si Ge Si Ge Si Ge Si Ge Si Ge Si H H Ge Si Ge Si Ge Si Ge Si Ge Si Ge Si Ge Si Ge Si Ge Si Ge Si Ge Si Ge Si H H Ge Si Ge Si Ge Si Ge Si Ge Si Ge Si Ge Si Ge Si Ge Si Ge Si Ge Si Ge Si H H Se Se Se Nb Nb Se Se Se Se Se Se Nb Nb Se Se Se Se Se Se Nb Nb Se Se Se Se Se Se Nb Nb Se Se Se Se Se Se Nb Nb Se Se Se Se Se Se Nb Nb Se Se Se", "substrate_atoms": 78, "positions_from_the_learned_potential_A": [[-1.95, 8.28, 7.9], [0.01, 6.93, 7.88], [-3.9, 5.53, 9.82], [-5.86, 4.15, 9.81], [-1.95, 8.3, 11.77], [-3.91, 6.91, 11.77], [-3.91, 5.53, 13.72], [-1.96, 9.68, 13.72], [-1.96, 8.3, 15.68], [-3.91, 6.91, 15.68], [-3.91, 11.06, 17.63], [-1.96, 9.68, 17.63], [-1.96, 8.3, 19.59], [-3.91, 6.91, 19.59], [-3.91, 5.53, 21.55], [-1.96, 9.68, 21.55], [-1.96, 8.3, 23.5], [-3.91, 6.91, 23.5], [-3.89, 5.54, 25.46], [-5.85, 4.17, 25.46], [-1.9, 8.34, 27.44], [-3.88, 7.01, 27.37], [-3.88, 5.67, 29.31], [-5.78, 4.25, 29.38], [-1.95, 9.17, 6.64], [0.01, 6.05, 6.67], [-5.86, 8.28, 7.9], [-3.9, 6.93, 7.88], [-7.81, 5.53, 9.82], [1.96, 4.15, 9.81], [-5.86, 8.3, 11.77], [0.0, 1.38, 11.77], [0.0, 0.0, 13.72], [1.96, 4.15, 13.72], [1.96, 2.77, 15.68], [0.0, 1.38, 15.68], [-0.0, 5.53, 17.63], [1.96, 4.15, 17.63], [-5.87, 8.3, 19.59], [-0.0, 1.38, 19.59], [0.0, 0.0, 21.55], [1.96, 4.15, 21.55], [-5.87, 8.3, 23.5], [-0.0, 1.38, 23.5], [3.89, 5.51, 25.46], [1.93, 4.15, 25.43], [-5.92, 8.22, 27.31], [-0.04, 1.34, 27.43], [-3.96, 10.89, 29.29], [1.88, 4.04, 29.22], [1.96, 3.64, 6.64], [-3.9, 6.05, 6.67], [-1.95, 2.75, 7.9], [0.01, 1.4, 7.88], [0.01, 5.53, 9.82], [-1.95, 4.15, 9.81], [-1.95, 2.77, 11.77], [0.0, 6.91, 11.77], [-0.0, 5.53, 13.72], [-1.96, 4.15, 13.72], [-1.96, 2.77, 15.68], [-0.0, 6.91, 15.68], [-3.91, 5.53, 17.63], [-1.96, 4.15, 17.63], [-1.96, 2.77, 19.59], [0.0, 6.91, 19.59], [-0.0, 5.53, 21.55], [-1.96, 4.15, 21.55], [-1.96, 2.77, 23.5], [0.0, 6.91, 23.5], [-0.01, 5.53, 25.45], [-1.96, 4.13, 25.47], [-1.97, 2.74, 27.44], [-0.01, 6.91, 27.4], [-0.05, 5.48, 29.28], [-2.04, 4.2, 29.35], [-1.95, 3.64, 6.64], [0.01, 0.52, 6.67], [-1.79, 3.17, 45.2], [0.8, 1.35, 44.55], [-3.7, 6.61, 44.37], [0.23, 3.82, 43.77], [-5.45, 5.77, 42.59], [-1.46, 2.94, 42.01], [-2.87, 6.02, 42.19], [1.87, 2.67, 41.77], [-5.38, 5.73, 39.8], [-0.65, 2.35, 39.47], [-2.12, 5.5, 39.45], [-5.9, 8.15, 39.02], [-3.81, 4.61, 37.68], [0.18, 1.77, 37.24], [-4.37, 7.1, 37.03], [-1.49, 5.07, 36.52], [-4.09, 4.84, 34.39], [-5.62, 8.01, 34.41], [-1.22, 2.79, 34.31], [-1.63, 5.14, 33.42], [-5.82, 6.17, 32.74], [1.75, 2.95, 31.27], [-1.87, 3.3, 31.48], [-3.44, 6.47, 31.66], [0.17, 5.94, 45.2], [2.75, 4.11, 44.55], [-1.75, 9.38, 44.37], [2.19, 6.58, 43.77], [-3.49, 8.54, 42.59], [0.5, 5.71, 42.01], [-0.92, 8.79, 42.19], [3.83, 5.43, 41.77], [-3.43, 8.49, 39.8], [1.31, 5.12, 39.47], [-0.16, 8.27, 39.45], [-3.94, 10.92, 39.02], [-1.85, 7.38, 37.68], [2.14, 4.54, 37.24], [-2.42, 9.86, 37.03], [0.47, 7.84, 36.52], [-2.13, 7.59, 34.36], [-3.6, 10.74, 34.43], [0.71, 5.59, 34.37], [0.33, 7.97, 33.46], [-3.96, 8.91, 32.72], [-0.31, 0.27, 31.65], [0.14, 6.03, 31.66], [-1.56, 9.23, 31.64]], "relaxed_positions_A": [[-1.95, 8.28, 7.9], [0.01, 6.93, 7.88], [-3.9, 5.53, 9.82], [-5.86, 4.15, 9.81], [-1.95, 8.3, 11.77], [-3.91, 6.91, 11.77], [-3.91, 5.53, 13.72], [-1.96, 9.68, 13.72], [-1.96, 8.3, 15.68], [-3.91, 6.91, 15.68], [-3.91, 11.06, 17.63], [-1.96, 9.68, 17.63], [-1.96, 8.3, 19.59], [-3.91, 6.91, 19.59], [-3.91, 5.53, 21.55], [-1.96, 9.68, 21.55], [-1.96, 8.3, 23.5], [-3.91, 6.91, 23.5], [-3.89, 5.54, 25.46], [-5.85, 4.17, 25.47], [-1.91, 8.35, 27.45], [-3.88, 7.01, 27.36], [-3.89, 5.65, 29.28], [-5.81, 4.25, 29.39], [-1.95, 9.17, 6.64], [0.01, 6.05, 6.67], [-5.86, 8.28, 7.9], [-3.9, 6.93, 7.88], [-7.81, 5.53, 9.82], [1.96, 4.15, 9.81], [-5.86, 8.3, 11.77], [0.0, 1.38, 11.77], [0.0, 0.0, 13.72], [1.96, 4.15, 13.72], [1.96, 2.77, 15.68], [0.0, 1.38, 15.68], [0.0, 5.53, 17.63], [1.96, 4.15, 17.63], [-5.87, 8.3, 19.59], [0.0, 1.38, 19.59], [0.0, 0.0, 21.55], [1.96, 4.15, 21.55], [-5.87, 8.3, 23.5], [0.0, 1.38, 23.5], [3.9, 5.52, 25.47], [1.94, 4.15, 25.43], [-5.9, 8.24, 27.31], [-0.03, 1.34, 27.45], [-3.96, 10.96, 29.39], [1.92, 4.06, 29.22], [1.96, 3.64, 6.64], [-3.9, 6.05, 6.67], [-1.95, 2.75, 7.9], [0.01, 1.4, 7.88], [0.01, 5.53, 9.82], [-1.95, 4.15, 9.81], [-1.95, 2.77, 11.77], [0.0, 6.91, 11.77], [0.0, 5.53, 13.72], [-1.96, 4.15, 13.72], [-1.96, 2.77, 15.68], [0.0, 6.91, 15.68], [-3.91, 5.53, 17.63], [-1.96, 4.15, 17.63], [-1.96, 2.77, 19.59], [0.0, 6.91, 19.59], [0.0, 5.53, 21.55], [-1.96, 4.15, 21.55], [-1.96, 2.77, 23.5], [0.0, 6.91, 23.5], [-0.02, 5.52, 25.44], [-1.96, 4.13, 25.46], [-1.97, 2.73, 27.41], [-0.01, 6.92, 27.38], [-0.04, 5.45, 29.23], [-2.05, 4.18, 29.29], [-1.95, 3.64, 6.64], [0.01, 0.52, 6.67], [-1.67, 3.02, 45.8], [0.91, 1.2, 45.16], [-3.59, 6.46, 44.97], [0.35, 3.67, 44.38], [-5.33, 5.62, 43.19], [-1.34, 2.79, 42.61], [-2.76, 5.87, 42.79], [1.99, 2.52, 42.37], [-5.27, 5.58, 40.41], [-0.53, 2.2, 40.07], [-2.0, 5.36, 40.05], [-5.78, 8.0, 39.62], [-3.69, 4.46, 38.28], [0.29, 1.62, 37.85], [-4.26, 6.95, 37.63], [-1.37, 4.92, 37.13], [-4.04, 4.77, 34.31], [-5.53, 7.93, 34.62], [-1.37, 2.85, 34.4], [-1.62, 5.12, 33.27], [-5.76, 6.22, 32.84], [1.79, 2.89, 31.22], [-1.83, 3.24, 31.4], [-3.42, 6.46, 31.59], [0.28, 5.79, 45.8], [2.87, 3.96, 45.16], [-1.63, 9.23, 44.97], [2.3, 6.43, 44.38], [-3.38, 8.39, 43.19], [0.61, 5.56, 42.61], [-0.8, 8.64, 42.79], [3.94, 5.28, 42.37], [-3.31, 8.34, 40.41], [1.42, 4.97, 40.07], [-0.05, 8.12, 40.05], [-3.83, 10.77, 39.62], [-1.74, 7.23, 38.28], [2.25, 4.39, 37.85], [-2.3, 9.71, 37.63], [0.58, 7.69, 37.13], [-2.11, 7.51, 34.26], [-3.49, 10.66, 34.55], [0.58, 5.68, 34.47], [0.29, 7.95, 33.3], [-4.03, 8.84, 32.82], [-0.3, 0.26, 31.8], [0.21, 5.95, 31.6], [-1.61, 9.23, 31.64]], "largest_force_eV_per_A": 0.046}, "notes_on_the_results": {"warnings": ["Alone, the slab of SiGe has states deep in its gap, as a face that isn't fully reconstructed does. Its bare levels, the dipole and the work may therefore be far from a real surface's, and so may the line-up where the crystals hardly bond.", "The joined cell has rearranged, moving an atom of Se in NbSe₃ by 1.4 Å, and another search could end elsewhere.", "Alone, the slab of NbSe₃ has rearranged, moving an atom of Se by 1.7 Å. Its bare levels are that slab's, and the work is measured against it.", "In the joined cell, through much of the slab of NbSe₃, some distances between neighbours have changed by about 0.6 Å beyond any strain, so it may no longer have the structure that is named."]}, "run_times": ["structure search with the learned potential PET-MAD and D3 (126 atoms): 245 s on 16 vCPUs (AMD EPYC).", "r²SCAN+rVV10 potentials and edges of a bulk crystal in our DFT code (2 atoms): 3 s on 16 vCPUs (AMD EPYC).", "HSE06 band edges of a bulk crystal in our DFT code (2 atoms): 4 s on 16 vCPUs (AMD EPYC).", "r²SCAN+rVV10 relaxation of a slab in our DFT code, 5 runs (48 to 126 atoms): 64 to 448 s each on 16 vCPUs (AMD EPYC, Intel Xeon).", "r²SCAN+rVV10 single point of a slab in our DFT code, 5 runs (48 to 126 atoms): 74 to 248 s each on 16 vCPUs (AMD EPYC, Intel Xeon)."]}